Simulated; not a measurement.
{"formula": "RaSiO3", "space_group": "P2_12_12_1", "property": "effective masses", "method": {"name": "r²SCAN without spin–orbit coupling or phonons, as the bare bands' conductivity masses, averaged over each edge's carriers at 300 K", "program": "The DFT code and BoltzTraP2 26.3.1"}, "notes": ["A carrier's mass is the harmonic mean over directions.", "The distance to the next band is the least at one k-point, among the states within 0.1 eV of the edge.", "Spin–orbit coupling on its heavy atoms can change the masses markedly.", "Coordinates of k are in the reciprocal axes of the conventional cell.", "The remaining notes are on the crystal's structure and ground state.", "Nearly all the compounds of Ra from which the hull is built are copies of like elements' compounds, so a missing competing phase is likelier than usual.", "The gap in r²SCAN is typically 20 to 30% too narrow, by our tests."], "caution": "Some of these results are doubtful; see the notes after them.", "structure": {"cell": {"a": 4.68, "b": 5.761, "c": 12.656}, "sites": [["Ra", "4a", 0.2319, 0.1923, 0.1443], ["Si", "4a", 0.1791, 0.7933, 0.9271], ["O", "4a", 0.1664, 0.276, 0.5413], ["O", "4a", 0.2415, 0.6039, 0.8374], ["O", "4a", 0.2428, 0.059, 0.8979]], "relaxed_in": "r²SCAN", "starting_structure": "a guess, made by putting other elements into another crystal's structure, with its cell estimated from like compounds, by learned potentials and a fit to DFT's volumes"}, "values": {"electron_mass_mₑ": 0.39, "electron_masses_by_direction_mₑ": {"along c": 0.34, "along b": 0.41, "along a": 0.43}, "electron_density_of_states_mass_mₑ": 0.38, "effective_density_of_conduction_states_at_300_K_per_cm3": 6e+18, "conduction_bottom_at": "Γ", "distance_to_the_next_conduction_band_eV": 1.3, "hole_mass_mₑ": 5.5, "hole_masses_by_direction_mₑ": {"along b": 4.4, "along a": 4.6, "along c": 9.5}, "hole_density_of_states_mass_mₑ": 8.1, "effective_density_of_valence_states_at_300_K_per_cm3": 5.8e+20, "valence_top_at": "near k = (0.43, 0, 0)", "distance_to_the_next_valence_band_eV": 0.0}, "ground_state": {"method": "r²SCAN", "program": "dft", "energy_above_hull_meV_per_atom": 0, "magnetic_order": "none"}, "notes_on_the_results": {"on_the_method": {"known_error": "We have no test on bands as narrow as its holes', whose masses depend strongly on the functional, and whose real carriers often hop as small polarons, while in our tests the electrons' masses of 12 semiconductors were 8% off HSE06's."}}, "run_times": {"this_property": ["r²SCAN single point with band energies, 5 runs (20 atoms, 24 k-points): from 37 s (bands at 40 k-points) to 2.8 min (bands at 320 k-points) on 16 vCPUs (Intel Xeon), summing to 9.8 min.", "r²SCAN single point with band energies, 2 runs (20 atoms, 24 k-points): 60 s (bands at 1 k-point) and 63 s (bands at 27 k-points) on 4 vCPUs (Intel Xeon).", "BoltzTraP2, band interpolation and Boltzmann transport (20 atoms, 9 bands, 471 irreducible k-points): 15 s on 4 vCPUs (Intel Xeon).", "Together these used 2.8 vCPU-hours."]}}